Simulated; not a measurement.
{"title": "Electromigration barriers: the Mo antisite with a vacancy in Mo3Si", "crystal": {"formula": "Mo3Si", "structure": "A15", "space group": "Pm-3n (223)", "r²SCAN conventional cell's edges in Å, and its angles": [4.884, 4.884, 4.884, 90.0, 90.0, 90.0]}, "method": "Plane-wave PAW DFT in our DFT code, in a periodic cell of 128 sites, at the perfect crystal's lattice at 0 K, with no spin–orbit coupling or zero-point energy. The learned potential PET-MAD proposed the starting structures, and gives none of the values. Structures and vibrations are r²SCAN's, without spin, with 0.25 eV of Gaussian smearing and k-points about 0.23 Å⁻¹ apart. Energies are single points on an interpolated mesh that is three times as fine, extrapolated from 0.15 eV of smearing to none, each with a search for lower electronic and magnetic states at 0.32 Å⁻¹. PBEsol and RPBE take those structures, scaled to their own volumes of the crystal. The smooth cutoff's middle is 450 eV in r²SCAN and 360 eV in the others. Each energy is corrected to zero pressure, by r²SCAN's stress and bulk modulus. The vibrations of form 2 and the saddle of hop 7 were run separately, in 38 minutes on an H100, and aren't among its listed runs.", "lab_check": "This method missed its lab check. The main method differed from the measured values of 12 energies of vacancies' formation and migration by 12% on average; 5 elements' activation energies of self-diffusion by 3% on average; 5 elements' diffusion coefficients at high temperatures by a factor of 6.9 on average (all too low); 7 tracers' activation energies in compounds by 27% on average (5 too high); and 4 tracers' diffusion coefficients in compounds by a factor of 110 on average (all too low). Those are in Al, Co, Cu, Mo, MoSi2, Ni2Si, Ni3Al, NiAl, TiAl and W, and we found no firm value for Ru, Rh or Ir. Only the compounds' tracers were outside our limits. Compounds were taken as exactly stoichiometric, though a slight excess of one element can move their energies by more than these misses.", "our_tests": "In r²SCAN, in five or six crystals of high symmetry, cells of over twice the size moved 24 single defects' formation energies by 2% on average (0.13 eV at most), and 10 vacancies' barriers by 2% (0.08 eV). One of those cells' 9 searches for an interstitial missed its lowest form, by 0.2 eV. Denser k-points moved such energies by under 1% on average, and prefactors by up to threefold. A second search, on another potential, repeated 20 of 20 defects' barriers, and VASP's single points differed on 13 by under 1% on average (0.04 eV at most). A search can still miss a lower form or route. ", "about": "As this defect travels it carries 1 Mo atom with it and 2 Si atoms the other way. A migration barrier is the highest saddle of the lowest route found on which the defect advances without end, over the lowest form that has the same atoms, which needn't lie on that route. How much it carries depends on its number too, so the activation energy adds its formation energy, with atoms taken from or given to the bulk. That is an effective energy at 300 °C, with the chemical potentials that the bulk's single defects set at the exact composition. Rates are from classical harmonic transition-state theory, with the forms in equilibrium with each other, and are poor for barriers under about 0.15 eV. All methods use r²SCAN's vibrations of all the free atoms, in which any mode under 1.0 THz counts as that, but for a saddle's unstable one. Diffusion is that of a walk on the listed hops. A hop with no prefactor of its own takes that of r²SCAN's limiting one, and a form with no vibrations of its own takes the entropy of r²SCAN's lowest. The walk's count of parallel paths can be threefold off. The temperatures stand for a working chip, an accelerated test and the hottest step in making its wiring, at zero pressure. The current's force isn't calculated here. Lengths are in Å, volumes in Å³, charges in e and moments in μB. Bader charges are rough, and are left out where the program found their basins unstable.", "search": {"about": "The potential tried hops of near atoms of either element into an empty site, and of two in a chain where one alone fell back. The defect had to stay within about 5 Å across, with at most three further misplaced atoms or empty sites. It sought no saddle over 7 eV. r²SCAN screened the likely hops by single points, and refined the lowest routes by climbing-image elastic bands.", "on the potential": {"forms": 29, "elastic bands": 90}, "in r²SCAN": {"single points": 40, "relaxations": 9, "elastic bands": 8}}, "effective formation energy of its lowest form, eV": {"r²SCAN": 4.94, "PBEsol": 4.83, "RPBE": 4.53, "spread": "0.41 eV, or 9% of their mean size"}, "binding energy of form 1 against its parts far apart (Si vacancy and Mo on Si's site), in eV, positive if bound": {"r²SCAN": 0.01, "PBEsol": 0.01, "RPBE": 0.0}, "supercell": [[9.7678, 9.7678, 0.0], [9.7678, 0.0, 9.7678], [9.7678, 0.0, -9.7678]], "perfect crystal, in r²SCAN": {"Si": {"mean Bader charge": -0.62, "mean Bader volume": 14.5}, "Mo": {"mean Bader charge": 0.21, "mean Bader volume": 14.6}}, "forms, with energies over each method's lowest": [{"form": 1, "energy, eV": {"r²SCAN": 0.0, "PBEsol": 0.0, "RPBE": 0.0}, "in r²SCAN": {"parts": [{"part": "Si vacancy", "neighbours": {"Mo": "2 at 2.66, 10 at 2.70"}, "neighbours in the perfect cell": {"Mo": "12 at 2.73"}, "neighbours' mean Bader charges": {"Mo": 0.15}}, {"part": "Mo on Si's site", "neighbours": {"Mo": "10 at 2.77, 2 at 2.79"}, "Bader charge": -0.01, "Bader volume": 15.1}], "the parts' distances from each other, from an antisite's lattice site": [4.88], "structure": {"elements, in order": "Si30Mo97", "positions": [[-0.0036, -0.006, -0.0057], [7.3264, 2.4419, -2.4226], [4.8798, 0.0022, -4.8855], [4.891, -0.0042, -0.0016], [17.0942, 2.442, -2.4614], [4.8911, -0.0042, 4.8854], [17.0923, 7.3038, -7.3259], [4.8912, 4.8881, -0.0015], [12.2097, 2.442, -2.4282], [9.7642, -0.006, -4.8783], [12.1848, 2.4419, 2.4419], [9.768, 0.0064, 0.004], [12.2097, 2.4419, 7.312], [9.768, 0.0063, 4.8798], [12.2099, 7.3259, -2.442], [9.7642, 4.8899, -4.8783], [12.2088, 7.3127, 2.4419], [9.7682, 4.8776, 0.0041], [21.9778, 7.3259, -2.442], [9.7681, 4.8775, 4.8798], [17.0858, 2.442, 2.4419], [14.6477, 0.0023, 0.0015], [17.094, 7.3259, -2.442], [14.6589, 4.8881, -4.8824], [17.0924, 7.348, 2.4419], [14.6478, 4.8817, 0.0015], [17.0941, 7.3259, 7.3259], [14.6478, 4.8817, 4.8823], [21.9766, 7.339, 2.4419], [19.5321, 4.8899, -0.0057], [19.5041, 2.442, 1.2109], [9.7363, 2.4419, -6.095], [21.978, 3.6704, -0.0335], [2.4422, 1.2137, -0.0333], [3.6847, -0.0362, 2.442], [10.9814, -0.0315, -7.3259], [14.6498, 2.442, 6.1091], [4.8763, 2.442, -1.2103], [17.0874, 3.6674, 4.8897], [7.3195, 1.2165, -4.8781], [8.5456, -0.001, -2.4415], [6.1069, -0.0009, -2.4439], [4.957, 2.442, 1.2244], [14.7249, 2.442, -6.1084], [7.3325, 3.6529, 0.0197], [7.3324, 1.2311, 0.0198], [8.537, 0.0332, 2.4419], [6.1192, 0.0332, 2.4419], [14.6441, 2.4419, -3.6737], [14.6498, 2.442, -1.2252], [17.1003, 3.6528, -4.9038], [7.3324, 1.2311, 4.8641], [8.5455, -0.001, 7.3253], [15.8747, -0.001, -2.4402], [24.4252, 7.3359, 1.2192], [14.6573, 7.3359, -6.1033], [26.8597, 8.5405, 0.0011], [7.3276, 6.0935, -0.0009], [8.537, 4.8509, 2.4419], [15.887, 4.8507, -7.3259], [9.7705, 2.4419, -3.6575], [9.7728, 2.442, -1.2092], [12.2101, 3.6702, -4.8507], [12.21, 1.2134, -4.8505], [13.4338, -0.0063, -2.4334], [10.9873, -0.0046, -2.435], [9.7415, 2.4419, 1.233], [9.7414, 2.4419, 3.6509], [12.2097, 3.6623, 0.0026], [12.2096, 1.2217, 0.0025], [13.4257, 0.0062, 2.4419], [10.9766, 0.001, 2.442], [9.7728, 2.442, 6.0931], [19.5384, 2.442, -1.2266], [12.2097, 3.6622, 4.8813], [12.2096, 1.2217, 4.8813], [3.666, -0.0063, -2.4505], [10.9872, -0.0046, 7.319], [19.5337, 7.3279, 6.106], [9.7659, 7.3238, -1.2221], [21.9776, 8.5465, 4.8777], [12.2094, 6.105, -4.8909], [13.4338, 4.8902, -2.4334], [10.9872, 4.8885, -2.4351], [9.7606, 7.3163, 1.2195], [19.5284, 7.3162, -6.1035], [12.2094, 8.5467, 0.0069], [12.2098, 6.1053, 0.0062], [13.4258, 4.8776, 2.442], [10.9766, 4.8829, 2.4419], [19.5337, 7.3238, -3.6619], [19.5337, 7.3279, -1.2221], [21.9773, 8.5465, -4.8909], [12.2098, 6.1051, 4.8777], [13.4338, 4.8903, 7.3173], [20.7551, 4.8885, -2.449], [14.6494, 2.442, 1.2199], [14.6494, 2.442, 3.664], [17.0874, 3.6675, -0.0059], [17.0873, 1.2165, -0.0059], [8.5449, 0.0007, -7.3259], [15.8695, 0.0077, 2.4419], [14.6544, 7.3272, -3.6622], [14.6544, 7.3246, -1.2219], [17.0919, 8.5405, -4.8851], [17.0954, 6.0934, -4.8831], [18.3134, 4.885, -2.4425], [15.8747, 4.8849, -2.4402], [14.6573, 7.3159, 1.2193], [14.6573, 7.3159, 3.6646], [17.0954, 8.5583, -0.0009], [17.092, 6.1113, 0.0011], [18.3128, 4.8833, 2.4419], [15.8696, 4.8763, 2.4419], [14.6544, 7.3245, 6.1057], [24.4223, 7.3272, -1.2218], [17.0954, 8.5584, 4.8847], [17.0919, 6.1113, 4.8828], [8.5455, 4.885, -2.4415], [15.8747, 4.8849, 7.324], [19.5284, 7.3355, 1.2195], [19.5284, 7.3355, 3.6643], [21.9776, 8.5466, 0.0062], [21.9773, 6.1051, 0.0069], [13.4525, 4.92, -7.326], [20.7493, 4.9153, 2.4419], [12.2385, 2.4418, -7.3259]]}}}, {"form": 2, "energy, eV": {"r²SCAN": 0.05, "PBEsol": 0.05, "RPBE": 0.04}, "in r²SCAN": {"parts": ["Si vacancy", "Mo on Si's site"], "the parts' distances from each other, from an antisite's lattice site": [4.23], "its vibrations' entropy over form 1's, with thermal expansion, in k": 0.0, "its share of these defects at 300 °C": 0.31}}, {"form": 3, "energy, eV": {"r²SCAN": 0.62, "PBEsol": 0.67, "RPBE": 0.51}, "in r²SCAN": {"parts": ["Mo vacancy", "Mo on Si's site", "Mo on Si's site"], "the parts' distances from each other, from an antisite's lattice site": [2.73, 2.73, 4.23]}}, {"form": 4, "energy, eV": {"r²SCAN": 0.74, "PBEsol": 0.77, "RPBE": 0.59}, "in r²SCAN": {"parts": ["Mo vacancy", "Mo on Si's site", "Mo on Si's site"], "the parts' distances from each other, from an antisite's lattice site": [2.73, 4.4, 4.23]}}, {"form": 5, "energy, eV": {"r²SCAN": 2.13, "PBEsol": 2.04, "RPBE": 1.86}, "in r²SCAN": {"parts": ["Si vacancy", "Si on Mo's site", "Mo on Si's site", "Mo on Si's site"], "the parts' distances from each other, from an antisite's lattice site": [2.73, 4.23, 4.88, 2.73, 2.73, 4.23], "other atoms far off any site, with that distance": [["Si", 0.66]]}}, {"form": 6, "energy, eV": {"r²SCAN": 2.57, "PBEsol": 2.53, "RPBE": 2.23}, "in r²SCAN": {"parts": ["Mo vacancy", "Si on Mo's site", "Mo on Si's site", "Mo on Si's site", "Mo on Si's site"], "the parts' distances from each other, from an antisite's lattice site": [2.99, 2.73, 4.4, 2.73, 2.73, 2.73, 2.73, 4.23, 4.23, 4.88]}}, {"form": 7, "energy, eV": {"r²SCAN": 2.57, "PBEsol": 2.45, "RPBE": 2.24}, "in r²SCAN": {"parts": ["Si vacancy", "Si on Mo's site", "Mo on Si's site", "Mo on Si's site"], "the parts' distances from each other, from an antisite's lattice site": [2.73, 4.88, 4.23, 2.73, 4.4, 4.23], "other atoms far off any site, with that distance": [["Si", 0.71]]}}, {"form": 8, "energy, eV": {"r²SCAN": 2.68, "PBEsol": 2.62, "RPBE": 2.34}, "in r²SCAN": {"parts": ["Mo vacancy", "Si on Mo's site", "Mo on Si's site", "Mo on Si's site", "Mo on Si's site"], "the parts' distances from each other, from an antisite's lattice site": [2.44, 4.4, 2.73, 2.73, 2.73, 2.73, 2.73, 4.23, 4.23, 4.88]}}, {"form": 9, "energy, eV": {"r²SCAN": 3.01, "PBEsol": 2.92, "RPBE": 2.64}, "in r²SCAN": {"parts": ["Mo vacancy", "Si on Mo's site", "Mo on Si's site", "Mo on Si's site", "Mo on Si's site"], "the parts' distances from each other, from an antisite's lattice site": [2.44, 2.73, 2.73, 2.73, 4.4, 2.73, 2.73, 4.23, 4.23, 4.88]}}], "hops, with energies likewise": [{"hop": 1, "from form": 4, "to form": 3, "moves": ["Mo goes 2.04 Å along about ⟨001⟩, from Mo's site to Mo's site"], "saddle, eV": {"r²SCAN": 2.19, "PBEsol": 2.16, "RPBE": 1.9}}, {"hop": 2, "from form": 5, "to form": 3, "moves": ["Si goes 2.07 Å along about ⟨20-1⟩, from Mo's site to Si's site"], "saddle, eV": {"r²SCAN": 2.2, "PBEsol": 2.13, "RPBE": 1.9}}, {"hop": 3, "from form": 7, "to form": 4, "moves": ["Si goes 2.0 Å along about ⟨021⟩, from Mo's site to Si's site"], "saddle, eV": {"r²SCAN": 2.56, "PBEsol": 2.44, "RPBE": 2.21}}, {"hop": 4, "from form": 6, "to form": 6, "moves": ["Mo goes 2.03 Å along about ⟨100⟩, from Mo's site to Mo's site"], "saddle, eV": {"r²SCAN": 3.69, "PBEsol": 3.58, "RPBE": 3.24}}, {"hop": 5, "from form": 3, "to form": 4, "moves": ["Mo goes 3.07 Å along about ⟨12-1⟩, from Mo's site to Mo's site"], "saddle, eV": {"r²SCAN": 3.82, "PBEsol": 3.77, "RPBE": 3.41}}, {"hop": 6, "from form": 8, "to form": 5, "moves": ["Mo goes 2.67 Å along about ⟨20-1⟩, from Si's site to Mo's site"], "saddle, eV": {"r²SCAN": 4.01, "PBEsol": 3.89, "RPBE": 3.57}, "r²SCAN Vineyard prefactor from form 1, THz": 230.0}, {"hop": 7, "from form": 6, "to form": 5, "moves": ["Mo goes 2.51 Å along about ⟨1-20⟩, from Si's site to Mo's site"], "saddle, eV": {"r²SCAN": 4.05, "PBEsol": 3.94, "RPBE": 3.63}, "r²SCAN Vineyard prefactor from form 1, THz": 540.0}, {"hop": 8, "from form": 9, "to form": 7, "moves": ["Mo goes 2.66 Å along about ⟨20-1⟩, from Si's site to Mo's site"], "saddle, eV": {"r²SCAN": 4.04, "PBEsol": 3.91, "RPBE": 3.59}, "r²SCAN Vineyard prefactor from form 1, THz": 240.0}], "directions": {"in any direction": {"the hops in one period of r²SCAN's route, each in some orientation and sense": [6, 2, 5, 1, 2, 6, 6, 2, 5, 1, 2, 6], "limiting hop": {"r²SCAN": 6, "PBEsol": 6, "RPBE": 6}, "migration barrier, eV": {"r²SCAN": 4.01, "PBEsol": 3.89, "RPBE": 3.57, "spread": "0.45 eV, or 12% of their mean size"}, "form 1 isn't on this route, whose barrier from its own lowest form is, in eV": {"r²SCAN": 3.39, "PBEsol": 3.21, "RPBE": 3.06}, "activation energy, with its formation, eV": {"r²SCAN": 8.95, "PBEsol": 8.72, "RPBE": 8.1, "spread": "0.86 eV, or 10% of their mean size"}, "r²SCAN migration volume": 5.5, "rates": {"r²SCAN unstable mode, i THz": 2.2, "r²SCAN Vineyard prefactor from form 1, in the fixed cell, THz": 230.0, "prefactor with thermal expansion, as used, THz": 1700.0, "log10 of the passages over one such saddle each way, per second, over the number of defects in the lowest form": {"100 °C": {"r²SCAN": -39.0, "PBEsol": -37.3, "RPBE": -33.0, "spread": 6.0}, "300 °C": {"r²SCAN": -20.1, "PBEsol": -19.0, "RPBE": -16.1, "spread": 4.0}, "400 °C": {"r²SCAN": -14.8, "PBEsol": -13.9, "RPBE": -11.5, "spread": 3.3}}}, "log10 of the defect's own diffusion coefficient at 300 °C, in cm²/s": {"r²SCAN": -35.5, "PBEsol": -34.5, "RPBE": -31.7}, "limiting saddle, in r²SCAN": {"moving atoms": [{"element": "Mo", "off the straight line": 0.1, "neighbours": {"Si": "1 at 2.37, 1 at 3.11", "Mo": "1 at 2.59, 1 at 2.61, 1 at 2.70, 1 at 2.73, 1 at 3.04"}, "Bader charge": 0.17, "Bader volume": 17.5}], "structure": {"elements, in order": "Si30Mo97", "positions": [[7.3442, 2.4394, -2.4339], [4.8918, 0.0017, -4.871], [7.3075, 2.4402, 2.4364], [4.8766, 0.0103, 0.0133], [17.1093, 2.4469, -2.4357], [4.9018, -0.008, 4.8916], [17.102, 7.3156, -7.3152], [4.8573, 4.8754, 0.0146], [12.1931, 2.4373, -2.4387], [9.7914, 0.0368, -4.9112], [12.2122, 2.4409, 2.4362], [9.765, 0.0319, -0.0186], [12.2061, 2.4481, 7.3661], [9.769, 0.0217, 4.8729], [12.2229, 7.3262, -2.4457], [9.7976, 4.845, -4.9192], [12.2371, 7.3074, 2.4479], [9.7668, 4.8478, -0.0182], [21.9826, 7.3286, -2.4378], [9.7676, 4.8677, 4.8866], [19.2764, 2.2394, 1.1685], [14.6456, -0.0037, 0.0031], [17.1024, 7.3344, -2.4361], [14.6731, 4.8936, -4.8751], [17.1081, 7.3286, 2.4385], [14.6725, 4.8845, 0.0074], [17.098, 7.316, 7.3163], [14.6617, 4.8848, 4.8934], [22.0105, 7.3602, 2.44], [19.5395, 4.907, -0.0018], [19.5372, -0.0343, -0.0036], [7.4171, 2.4491, -7.2405], [21.9324, 3.6561, 0.0506], [2.4365, 1.2338, 0.0538], [3.6567, 0.0504, 2.4573], [11.0127, -0.1183, -7.3238], [14.6466, 2.4449, 6.1214], [4.8824, 2.4508, -1.1979], [17.098, 3.6717, 4.9373], [7.3242, 1.2147, -4.8256], [8.5521, -0.0046, -2.4499], [6.1034, 0.0002, -2.4208], [4.8569, 2.449, 1.2456], [14.6214, 2.4407, -6.1073], [7.3259, 3.6608, -0.0027], [7.3229, 1.2244, -0.0034], [8.5418, 0.0184, 2.4377], [6.0957, 0.0011, 2.4386], [14.676, 2.4398, -3.661], [14.6518, 2.449, -1.2197], [17.0948, 3.6624, -4.8856], [7.3225, 1.2243, 4.8774], [8.5449, -0.0063, 7.2845], [15.8811, -0.0078, -2.4412], [24.4184, 7.3113, 1.2253], [14.6549, 7.3246, -6.099], [26.8352, 8.5259, 0.0063], [7.3314, 6.0965, 0.0073], [8.5425, 4.8628, 2.444], [15.8626, 4.8826, -7.3237], [9.7922, 2.4339, -3.8617], [9.7621, 2.4434, -1.3268], [12.2825, 3.684, -4.8048], [12.2768, 1.1927, -4.8093], [13.4419, -0.0083, -2.4199], [10.9975, -0.0065, -2.4489], [9.7693, 2.4444, 1.1874], [9.769, 2.4365, 3.6393], [12.2053, 3.6645, -0.0139], [12.2074, 1.2235, -0.0131], [13.4372, 0.0143, 2.4361], [10.9859, 0.0196, 2.4328], [9.7715, 2.4455, 6.1137], [19.5364, 2.493, -1.2061], [12.2087, 3.6625, 4.8971], [12.2175, 1.2291, 4.889], [3.6617, 0.011, -2.4254], [11.0014, -0.0002, 7.2932], [19.5445, 7.3261, 6.0979], [9.7781, 7.2727, -1.2422], [21.9889, 8.5619, 4.8786], [12.2215, 6.1263, -4.8795], [13.4421, 4.8896, -2.4256], [11.0006, 4.8857, -2.4572], [9.7731, 7.2427, 1.2257], [19.5435, 7.2862, -6.1016], [12.2541, 8.5331, -0.0087], [12.2128, 6.1038, 0.0054], [13.4394, 4.8767, 2.4423], [10.9907, 4.8586, 2.4438], [19.5415, 7.3365, -3.664], [19.5402, 7.3342, -1.227], [21.9907, 8.5284, -4.8717], [12.2143, 6.0901, 4.8871], [13.433, 4.8805, 7.3348], [20.7674, 4.8968, -2.4386], [14.6335, 2.4502, 1.2221], [14.6334, 2.4464, 3.6831], [17.1212, 3.6649, -0.0047], [17.051, 1.2033, -0.0191], [8.5666, -0.0182, -7.2897], [15.8696, -0.0206, 2.446], [14.6606, 7.329, -3.6556], [14.6686, 7.3228, -1.2188], [17.102, 8.5428, -4.8775], [17.1021, 6.1031, -4.884], [18.3196, 4.899, -2.4485], [15.8806, 4.8909, -2.4402], [14.6628, 7.3296, 1.2264], [14.6563, 7.3317, 3.6674], [17.1006, 8.5538, 0.0069], [17.1086, 6.1115, 0.0109], [18.3537, 4.8991, 2.4478], [15.8703, 4.9111, 2.4526], [14.6549, 7.3191, 6.1102], [24.4206, 7.3155, -1.2215], [17.0962, 8.5445, 4.8682], [17.1112, 6.1062, 4.8742], [8.5497, 4.8795, -2.462], [15.8715, 4.8863, 7.34], [19.5381, 7.383, 1.2147], [19.5391, 7.3776, 3.6603], [21.9761, 8.549, 0.0026], [21.978, 6.1138, -0.0012], [13.4313, 4.8336, -7.3003], [20.7761, 5.048, 2.4276], [10.8895, 2.5381, -6.6929]]}}}}, "for reference, copper's vacancy, calculated alike": {"migration barrier, eV": {"r²SCAN": 0.81, "PBEsol": 0.82, "RPBE": 0.69}, "activation energy, with its formation, eV": {"r²SCAN": 1.96, "PBEsol": 2.07, "RPBE": 1.68}}, "run_times": ["r²SCAN relaxation of the crystal, and its stresses in each functional, in our DFT code (8 atoms): 29 s on 16 vCPUs (AMD EPYC).", "r²SCAN relaxation in our DFT code, 7 runs (127 to 128 atoms): 15 to 231 s each on 16 vCPUs (AMD EPYC).", "r²SCAN single point, with a search for lower electronic states, in our DFT code, 18 runs (127 to 128 atoms): 24 to 33 s each on one H200.", "PBEsol single point, with a search for lower electronic states, in our DFT code, 18 runs (127 to 128 atoms): 14 to 23 s each on one H200.", "RPBE single point, with a search for lower electronic states, in our DFT code, 18 runs (127 to 128 atoms): 16 to 24 s each on one H200.", "r²SCAN vibrations in our DFT code, 5 runs (127 to 128 atoms): 13 to 1,475 s each on one H200.", "search for forms and paths on a learned potential (127 atoms): 1,328 s on 16 vCPUs (AMD EPYC).", "r²SCAN single points on proposed structures in our DFT code, 7 runs (127 atoms): 346 to 550 s each on 16 vCPUs (AMD EPYC).", "r²SCAN climbing-image elastic band in our DFT code, 4 runs (127 atoms): 835 to 1,489 s each on 16 vCPUs (AMD EPYC).", "r²SCAN relaxation in our DFT code, 3 runs (127 atoms): 12 to 13 s each on one H200.", "r²SCAN climbing-image elastic band in our DFT code, 4 runs (127 atoms): 32 to 49 s each on one H200."]}